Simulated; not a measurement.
{"series": "Single impacts of Xe on bare Pt(111), at 45° from the normal, aimed at point 10 of an evenly scattered sequence", "what_changes": "the impact's energy", "about": "These values are gathered from the members' own records, and the series may have further members that aren't given here. A pair of members is compared in the methods that have both. The methods disagree on it if two put it in opposite orders, each by more than any stated margin, and it's otherwise too close to tell if one is within that margin. Signs are counted likewise. A percentage is null where the mean size is within the margin. Agreement between methods doesn't show that they're right.", "quantities": [{"quantity": "the share of its energy that the projectile takes away, in %", "methods_and_checks": ["Each value is from one trajectory of a neutral atom into a slab at rest, by Born–Oppenheimer dynamics in VASP in the functional that is named. In r²SCAN this method passed our check against measured scattering and trapping of noble gases on Pt and W, which doesn't test damage or sputtering. The periodic cells are small, which can change what leaves and the damage. Such cells were tested against much larger ones with Ar, on a learned potential. Where either cell lost an atom off its top, both lost as many in about 70%. The counts of broken bonds differed by 28% of their mean. Bonds are judged by distance."], "members": [{"member": "4 eV", "note": "In r²SCAN: The Xe is reflected, and keeps 2.15 eV (53.7% of its energy). Nothing else leaves within 484 fs. No bond is left broken or new.", "r²SCAN": 53.7}, {"member": "6.8 eV", "note": "In r²SCAN: The Xe is reflected, and keeps 3.58 eV (52.6% of its energy). Nothing else leaves within 428 fs. No bond is left broken or new.", "r²SCAN": 52.6}, {"member": "14.3 eV", "note": "In r²SCAN: The Xe is reflected, and keeps 7.50 eV (52.4% of its energy). Nothing else leaves within 340 fs. No bond is left broken or new.", "r²SCAN": 52.4}]}, {"quantity": "the projectile's greatest depth beneath the host's highest atom, in Å", "methods_and_checks": ["Each value is from one trajectory of a neutral atom into a slab at rest, by Born–Oppenheimer dynamics in VASP in the functional that is named. In r²SCAN this method passed our check against measured scattering and trapping of noble gases on Pt and W, which doesn't test damage or sputtering."], "members": [{"member": "4 eV", "r²SCAN": -1.96}, {"member": "6.8 eV", "r²SCAN": -1.81}, {"member": "14.3 eV", "r²SCAN": -1.6}]}, {"quantity": "the greatest kinetic energy of any of the slab's atoms, in eV", "methods_and_checks": ["Each value is from one trajectory of a neutral atom into a slab at rest, by Born–Oppenheimer dynamics in VASP in the functional that is named. In r²SCAN this method passed our check against measured scattering and trapping of noble gases on Pt and W, which doesn't test damage or sputtering."], "members": [{"member": "4 eV", "r²SCAN": 0.61}, {"member": "6.8 eV", "r²SCAN": 1.48}, {"member": "14.3 eV", "r²SCAN": 3.8}]}, {"quantity": "the potential energy at the step with the greatest force on the projectile, in eV", "methods_and_checks": ["Single points in VASP on structures from one r²SCAN trajectory for each member, counted from the slab at rest and the projectile far away. All the methods share those structures, and what an impact leaves is partly chance, so their agreement doesn't make a jump between members a trend. No such energy has been checked against a measurement."], "members": [{"member": "4 eV", "r²SCAN": 1.72, "r²SCAN+rVV10": 1.4, "PBEsol": 1.22, "RPBE": 2.51}, {"member": "6.8 eV", "r²SCAN": 2.87, "r²SCAN+rVV10": 2.54, "PBEsol": 2.27, "RPBE": 3.72}, {"member": "14.3 eV", "r²SCAN": 5.5, "r²SCAN+rVV10": 5.16, "PBEsol": 4.81, "RPBE": 6.44}], "agreement": {"margin": 0.2, "all methods": {"on_each_member's_sign": {"agree": 3, "disagree": 0}, "on_each_pair's_order": {"agree": 3, "disagree": 0}}, "r²SCAN+rVV10 against r²SCAN": {"on_each_member's_sign": {"agree": 3, "disagree": 0}, "on_each_pair's_order": {"agree": 3, "disagree": 0}, "mean_difference": -0.33, "mean_absolute_difference_as_percent_of_the_mean_size": 9.8, "mean_absolute_difference_in_changes_between_members_as_percent_of_their_mean_size": 0.5}, "PBEsol against r²SCAN": {"on_each_member's_sign": {"agree": 3, "disagree": 0}, "on_each_pair's_order": {"agree": 3, "disagree": 0}, "mean_difference": -0.597, "mean_absolute_difference_as_percent_of_the_mean_size": 17.7, "mean_absolute_difference_in_changes_between_members_as_percent_of_their_mean_size": 5.0}, "RPBE against r²SCAN": {"on_each_member's_sign": {"agree": 3, "disagree": 0}, "on_each_pair's_order": {"agree": 3, "disagree": 0}, "mean_difference": 0.86, "mean_absolute_difference_as_percent_of_the_mean_size": 25.6, "mean_absolute_difference_in_changes_between_members_as_percent_of_their_mean_size": 4.0}}}]}